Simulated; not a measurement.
{"material": "P6₃/mcm Y₅Si₃(0001) on P6₃/mmc MoS₂(0001)", "family": "metals on semiconductors and insulators", "design": {"substrate": "MoS2", "film": "Y5Si3", "fit": 1}, "method": "One abrupt interface between two stoichiometric slabs in vacuum, at 0 K, with the film strained to the substrate. Indices are on the axes of each space group's standard setting. Each crystal was relaxed beforehand in r²SCAN+rVV10 in VASP. The learned potential PET-MAD ranked its faces and endings, and with D3 chose the arrangement, and but for magnetic metals and some other magnets set the film's thinning and inner displacements and each slab's far face, which DFT holds as they are. r²SCAN+rVV10 in our DFT code (PAW, 480 eV, dipole correction) relaxed up to 6 Å on each side of the interface, and the same atoms of each slab alone, for up to three pairs of endings. The values are those of the pair with the highest work of separation less the cost of its two cuts, which is the potential's less what the bare slabs gain in DFT. Band edges are those of the unstrained bulk crystals in HSE06, plus any spin–orbit shift from r²SCAN in VASP, lined up by the atoms' potentials in each slab's middle, and followed to the interface along any field there.", "check_against_measurements": {"summary": "The barriers were compared with published measurements on 249 pairs, whatever face was measured and with a pair's two barriers related by its measured gap, and were 0.45 eV off for electrons and 0.53 for holes (root mean square), with the largest misses on wide gaps. Their differences between two substrates under one metal beat predicting none, though for electrons only narrowly without the gaps of over 5 eV, but those between two metals on one substrate didn't: they were 0.44 eV off against 0.38, though 70% of those measured at 0.2 eV or more had the right sign. The works were compared with those of 62 pairs, mostly from liquid drops on ceramics or glass and then raised by 28% (the median by which the solid metals' calculated surface energies exceed their liquids' measured surface tensions), and were 0.76 J/m² too high on average, most of all on nitrides, SiC and diamond, and their differences were worse than predicting none (1.04 against 0.54 J/m²). The dipole is unchecked. Where two metals' barriers were calculated to differ by 0.65 eV or more, the measured difference was typically a third of that, so a ranking of metals is the calculation's, and may not hold in real contacts. The 25 electron barriers that were calculated at 0.6 eV or less, with 1.5 eV or more for holes, were 0.5 eV too low on average. About a fifth of the library was added after this comparison: most of its magnets, ordered alloys and semimetals, every crystal of over 24 atoms, and those with Pr, Nd or a noble gas. Eleven electron barriers with those metals, seven of them Cr's, were then 0.77 eV off, or 0.43 without Cr on BN, which was 2.2 eV too low. Three more were stopped unfinished.", "properties": {"electron barrier": {"bar": "missed, with an error in a change of substrate of 0.63 eV, against a bar of 0.40 and 1.31 for predicting no change", "least_change_taken_as_resolved": "0.65 eV"}, "hole barrier": {"bar": "missed, with an error in a change of substrate of 0.80 eV, against a bar of 0.40 and 1.71 for predicting no change", "least_change_taken_as_resolved": "0.8 eV"}}, "failed": {"a barrier's change between two metals on one substrate": "an error of 0.44 eV, against a bar of 0.40 and 0.38 for predicting no change", "work of separation": "an error in a change of 1.04 J/m², against a bar of 0.45 and 0.54 for predicting no change"}}, "known_limit": "Against measurements of liquid metals on crystals with a gap, this method's works of separation did worse than predicting no change. They are those of ideal, clean faces, and can be many times the measured ones, above all on diamond, SiC and nitrides.", "warnings": ["Nothing tests how far the two crystals would react in time, or whether this interface could be grown. Other faces, endings or oxygen contents can give very different values."], "substrate": {"formula": "MoS2", "space_group": "P6_3/mmc", "lattice_lengths_A": [3.175, 3.175, 12.402], "face": "(0001)", "cells_in_the_ending": 1, "outer_planes_before_relaxing": "S, Mo at 1.6 Å", "on_the_relaxed_bare_face": "each element's outermost atom lies at a depth of 0.0 Å for S and 1.6 Å for Mo", "hse06_gap_eV": 1.45, "r2scan_rvv10_gap_without_spin_orbit_coupling_eV": 1.01, "spin_orbit_coupling_included": true, "bare_ionisation_energy_eV": 5.73, "bare_electron_affinity_eV": 4.29}, "film": {"formula": "Y5Si3", "space_group": "P6_3/mcm", "lattice_lengths_A": [8.437, 8.437, 6.378], "face": "(0001)", "cells_in_the_ending": 1, "outer_planes_before_relaxing": "Y₂, Y₃Si₃ at 1.6 Å", "on_the_relaxed_bare_face": "each element's outermost atom lies at a depth of 0.0 Å for Y and 1.4 Å for Si", "note": "The lattice lengths are the unstrained crystal's, and the bare levels the strained film's.", "bare_work_function_eV": 2.45}, "fit": "1 cell of Y₅Si₃(0001) on 7 of MoS₂(0001), with [11-20] along [5-4-10], in 61.1 Å² and 116 atoms; the film is strained by −0.4% and −0.4% in the plane and +0.4% along its normal", "values": {"electron_barrier_eV": 0.48, "hole_barrier_eV": 0.97, "work_of_separation_J_per_m2": 1.24, "shortest_distance_across_A": 2.73, "interface_dipole_eV": -2.31}, "standard_errors": {}, "definitions": {"electron_barrier_eV": "The substrate's conduction edge less the Fermi level.", "hole_barrier_eV": "The Fermi level less the substrate's valence edge.", "work_of_separation_J_per_m2": "The energy to part the interface into two relaxed slabs, with the film still strained.", "shortest_distance_across_A": "The shortest distance between an atom of the substrate and one of the film.", "interface_dipole_eV": "How far joining raises the film's levels against the substrate's, from where a common vacuum level puts them."}, "search": ["the learned potential PET-MAD, with D3's dispersion, relaxed 64 placings of 3 pairs of endings, and has a work of separation of 1.68 J/m² for this one", "MoS₂ ends, before relaxing and in one cell of its face, in S, Mo at 1.6 Å", "Y₅Si₃ ends, before relaxing and in one cell of its face, in Y₂, Y₃Si₃ at 1.6 Å"], "other_endings": ["in the same DFT with Y₅Si₃ ending in Y, Y₃Si₃ at 1.6 Å (the cut goes through a plane of Y₂, and leaves it partly filled, with Y), which ranks 0.31 J/m² behind: electron barrier 0.47 eV, hole barrier 0.98 eV, dipole −2.33 eV and work of separation 0.95 J/m², with a bare work function of 2.43 eV for Y₅Si₃ and Y–S nearest across (its joined cell's furthest atom, of Si, moved 0.28 Å)", "in the same DFT with Y₅Si₃ ending in Y₃Si₃, Y₂ at 1.6 Å, which ranks 0.41 J/m² behind: electron barrier 0.42 eV, hole barrier 1.02 eV, dipole −1.03 eV and work of separation 0.85 J/m², with a bare work function of 3.68 eV for Y₅Si₃ and Y–S nearest across (its joined cell's furthest atom, of Si, moved 0.49 Å)"], "bonding": "shortest distance across 2.73 Å (Y–S, the film's atom first); contacts within 1.17 times their covalent radii and 0.7 Å of both atoms' shortest: Y–S 9.8 per nm² at 2.73–2.77 Å", "structure": {"cell_A": [[-1.587, 8.248, 0.0], [-6.35, -5.499, 0.0], [0.0, 0.0, 48.0]], "symbols": "S Mo S S Mo S S Mo S S Mo S S Mo S S Mo S S Mo S S Mo S S Mo S S Mo S S Mo S S Mo S S Mo S S Mo S S Mo S S Mo S S Mo S S Mo S S Mo S S Mo S S Mo S S Mo S S Mo S S Mo S S Mo S S Mo S S Mo S S Mo S Y Y Y Si Si Si Y Y Y Y Y Si Si Si Y Y Y Y Y Si Si Si Y Y Y Y Y Si Si Si Y Y", "substrate_atoms": 84, "positions_from_the_learned_potential_A": [[-3.18, -1.83, 6.67], [-4.76, -0.92, 8.23], [-3.18, -1.83, 9.79], [-4.76, -0.92, 12.84], [-3.17, -1.83, 14.39], [-4.76, -0.92, 15.95], [-3.17, -1.83, 19.04], [-4.76, -0.92, 20.59], [-3.17, -1.83, 22.15], [-4.77, -0.92, 25.11], [-3.18, -1.84, 26.67], [-4.78, -0.92, 28.22], [-4.76, 0.92, 6.67], [-6.35, 1.83, 8.23], [-4.76, 0.92, 9.79], [-6.35, 1.83, 12.84], [-4.76, 0.92, 14.39], [-6.35, 1.83, 15.95], [-4.76, 0.92, 19.04], [-6.35, 1.83, 20.59], [-4.76, 0.92, 22.15], [-6.35, 1.85, 25.12], [-4.76, 0.93, 26.67], [-6.35, 1.77, 28.27], [-1.59, 0.92, 6.67], [-3.18, 1.83, 8.23], [-1.59, 0.92, 9.79], [-3.17, 1.83, 12.84], [-1.59, 0.92, 14.39], [-3.17, 1.83, 15.95], [-1.59, 0.92, 19.04], [-3.17, 1.83, 20.59], [-1.59, 0.92, 22.15], [-3.17, 1.84, 25.11], [-1.57, 0.92, 26.67], [-3.16, 1.85, 28.22], [-3.18, 3.67, 6.67], [-4.76, 4.58, 8.23], [-3.18, 3.67, 9.79], [-4.76, 4.58, 12.84], [-3.17, 3.67, 14.39], [-4.76, 4.58, 15.95], [-3.17, 3.67, 19.04], [-4.76, 4.58, 20.59], [-3.17, 3.67, 22.15], [-4.77, 4.57, 25.12], [-3.16, 3.68, 26.68], [-4.7, 4.61, 28.27], [-6.35, 3.67, 6.67], [-6.35, -3.67, 8.23], [-6.35, 3.67, 9.79], [-6.35, -3.67, 12.84], [-6.35, 3.67, 14.39], [-6.35, -3.67, 15.95], [-6.35, 3.67, 19.04], [-6.35, -3.67, 20.59], [-6.35, 3.67, 22.15], [-6.33, -3.67, 25.12], [-6.35, 3.67, 26.73], [-6.4, -3.63, 28.27], [-6.35, -1.83, 6.67], [-1.59, 4.58, 8.23], [-6.35, -1.83, 9.79], [-1.59, 4.58, 12.84], [-6.35, -1.83, 14.39], [-1.59, 4.58, 15.95], [-6.35, -1.83, 19.04], [-1.59, 4.58, 20.59], [-6.35, -1.83, 22.15], [-1.58, 4.58, 25.1], [-6.37, -1.83, 26.68], [-1.58, 4.58, 28.26], [-1.59, 6.42, 6.67], [-1.59, -0.92, 8.23], [-1.59, 6.42, 9.79], [-1.59, -0.92, 12.84], [-1.59, 6.42, 14.39], [-1.59, -0.92, 15.95], [-1.59, 6.42, 19.04], [-1.59, -0.92, 20.59], [-1.59, 6.42, 22.15], [-1.58, -0.92, 25.11], [-1.58, 6.39, 26.68], [-1.57, -0.93, 28.22], [-5.8, -1.64, 41.32], [-2.0, 6.81, 41.32], [-3.29, 3.11, 41.33], [-4.55, 5.62, 41.24], [-0.98, 1.5, 41.23], [-5.54, 1.16, 41.23], [-6.34, 3.68, 39.97], [-3.16, 0.0, 39.97], [-3.54, 5.27, 38.27], [-1.19, 2.55, 38.27], [-6.36, 0.45, 38.27], [-4.82, -1.99, 38.29], [-0.62, -0.43, 38.3], [-4.07, 2.43, 38.3], [-3.17, 0.01, 36.7], [-6.34, 3.67, 36.7], [-5.98, -1.58, 35.12], [-1.97, 6.61, 35.13], [-3.14, 3.24, 35.13], [-3.1, -2.58, 35.08], [-0.95, 1.36, 35.09], [-5.44, 1.24, 35.08], [-6.34, 3.67, 33.51], [-3.16, 0.01, 33.52], [-3.54, 5.26, 32.09], [-1.19, 2.55, 32.08], [-6.36, 0.45, 32.09], [-4.78, -2.0, 31.93], [-0.62, -0.39, 31.92], [-4.1, 2.4, 31.92], [-3.17, -0.01, 30.22], [-6.34, 3.67, 30.19]], "relaxed_positions_A": [[-3.18, -1.83, 6.67], [-4.76, -0.92, 8.23], [-3.18, -1.83, 9.79], [-4.76, -0.92, 12.84], [-3.17, -1.83, 14.39], [-4.76, -0.92, 15.95], [-3.17, -1.83, 19.04], [-4.76, -0.92, 20.59], [-3.17, -1.83, 22.15], [-4.78, -0.91, 25.16], [-3.18, -1.85, 26.7], [-4.77, -0.9, 28.27], [-4.76, 0.92, 6.67], [-6.35, 1.83, 8.23], [-4.76, 0.92, 9.79], [-6.35, 1.83, 12.84], [-4.76, 0.92, 14.39], [-6.35, 1.83, 15.95], [-4.76, 0.92, 19.04], [-6.35, 1.83, 20.59], [-4.76, 0.92, 22.15], [-6.36, 1.84, 25.17], [-4.77, 0.94, 26.7], [-6.33, 1.77, 28.34], [-1.59, 0.92, 6.67], [-3.18, 1.83, 8.23], [-1.59, 0.92, 9.79], [-3.17, 1.83, 12.84], [-1.59, 0.92, 14.39], [-3.17, 1.83, 15.95], [-1.59, 0.92, 19.04], [-3.17, 1.83, 20.59], [-1.59, 0.92, 22.15], [-3.16, 1.85, 25.16], [-1.57, 0.92, 26.7], [-3.15, 1.85, 28.28], [-3.18, 3.67, 6.67], [-4.76, 4.58, 8.23], [-3.18, 3.67, 9.79], [-4.76, 4.58, 12.84], [-3.17, 3.67, 14.39], [-4.76, 4.58, 15.95], [-3.17, 3.67, 19.04], [-4.76, 4.58, 20.59], [-3.17, 3.67, 22.15], [-4.77, 4.56, 25.18], [-3.15, 3.69, 26.74], [-4.71, 4.62, 28.34], [-6.35, 3.67, 6.67], [-6.35, -3.67, 8.23], [-6.35, 3.67, 9.79], [-6.35, -3.67, 12.84], [-6.35, 3.67, 14.39], [-6.35, -3.67, 15.95], [-6.35, 3.67, 19.04], [-6.35, -3.67, 20.59], [-6.35, 3.67, 22.15], [-6.32, -3.66, 25.18], [-6.34, 3.65, 26.74], [-6.4, -3.65, 28.33], [-6.35, -1.83, 6.67], [-1.59, 4.58, 8.23], [-6.35, -1.83, 9.79], [-1.59, 4.58, 12.84], [-6.35, -1.83, 14.39], [-1.59, 4.58, 15.95], [-6.35, -1.83, 19.04], [-1.59, 4.58, 20.59], [-6.35, -1.83, 22.15], [-1.59, 4.58, 25.16], [-6.38, -1.82, 26.74], [-1.59, 4.58, 28.36], [-1.59, 6.42, 6.67], [-1.59, -0.92, 8.23], [-1.59, 6.42, 9.79], [-1.59, -0.92, 12.84], [-1.59, 6.42, 14.39], [-1.59, -0.92, 15.95], [-1.59, 6.42, 19.04], [-1.59, -0.92, 20.59], [-1.59, 6.42, 22.15], [-1.58, -0.93, 25.16], [-1.58, 6.39, 26.74], [-1.58, -0.94, 28.28], [-5.81, -1.65, 41.39], [-2.01, 6.8, 41.39], [-3.29, 3.11, 41.4], [-4.56, 5.62, 41.31], [-0.99, 1.49, 41.3], [-5.55, 1.15, 41.3], [-6.34, 3.67, 40.04], [-3.17, -0.0, 40.05], [-3.55, 5.26, 38.35], [-1.19, 2.54, 38.35], [-6.36, 0.45, 38.35], [-4.82, -1.99, 38.36], [-0.62, -0.43, 38.37], [-4.07, 2.43, 38.37], [-3.17, 0.0, 36.77], [-6.34, 3.67, 36.77], [-5.98, -1.59, 35.19], [-1.97, 6.6, 35.2], [-3.13, 3.23, 35.2], [-3.1, -2.59, 35.17], [-0.96, 1.34, 35.16], [-5.43, 1.25, 35.16], [-6.34, 3.66, 33.56], [-3.17, -0.0, 33.58], [-3.58, 5.27, 32.14], [-1.18, 2.52, 32.12], [-6.35, 0.47, 32.13], [-4.8, -2.0, 31.96], [-0.62, -0.4, 31.98], [-4.09, 2.4, 31.98], [-3.16, 0.01, 30.34], [-6.36, 3.66, 30.31]], "largest_force_eV_per_A": 0.037}, "run_times": ["structure search with the learned potential PET-MAD and D3 (116 atoms): 157 s on 16 vCPUs (Intel Xeon).", "r²SCAN+rVV10 potentials and edges of a bulk crystal in our DFT code (6 atoms): 5 s on 16 vCPUs (Intel Xeon).", "HSE06 band edges of a bulk crystal in our DFT code (6 atoms): 6 s on 16 vCPUs (AMD EPYC).", "r²SCAN+rVV10 relaxation of a slab in our DFT code, 5 runs (32 to 116 atoms): 50 to 607 s each on 16 vCPUs (Intel Xeon).", "r²SCAN+rVV10 single point of a slab in our DFT code, 3 runs (116 atoms): 129 to 233 s each on 60 vCPUs (AMD EPYC, Intel Xeon).", "r²SCAN+rVV10 single point of a slab in our DFT code, 3 runs (32 to 84 atoms): 61 to 167 s each on 16 vCPUs (Intel Xeon).", "r²SCAN+rVV10 relaxation of a slab in our DFT code, 2 runs (32 atoms): 180 to 286 s each on 16 vCPUs (Intel Xeon).", "r²SCAN+rVV10 single point of a slab in our DFT code (32 atoms): 131 s on 16 vCPUs (Intel Xeon)."]}